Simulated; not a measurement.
{"formula": "FrMgInF6", "space_group": "Imma", "property": "Bader charges", "method": {"name": "r²SCAN, with Bader's analysis of the density", "program": "our DFT code", "known_error": "In our tests on over 100 crystals, our DFT code's and VASP's mean charges of an element differed by 0.01 e in the median, and by about 0.3 e at most, in perchlorates, where our DFT code's match a calculation with all the electrons."}, "notes": ["Sites are numbered by element in the order of the structure's list, and are given only where an element's atoms differ by 0.05 e or more.", "A Bader charge is not an oxidation state: in a salt it's usually smaller, and in an alloy it also counts how the atoms share the space.", "Our own script averages the atoms' charges, and gives any maximum of the density on a bond between two like atoms of a non-metal or metalloid to those atoms.", "The values leave out spin–orbit coupling.", "The remaining notes are on the crystal's structure and ground state.", "Nearly all the compounds of Fr from which the hull is built are copies of like elements' compounds, so a missing competing phase is likelier than usual.", "The gap of a halide in r²SCAN is typically 25 to 35% too narrow, by our tests."], "values": {"mean_charges_e": {"Fr": 0.96, "Mg": 1.8, "In": 2.2, "F": -0.83}, "charges_of_unlike_sites_e": {"F1": -0.9, "F2": -0.78, "F3": -0.82}, "mean_basin_volumes_Å3": {"Fr": 42.7, "Mg": 4.4, "In": 11.1, "F": 15.7}}, "structure": {"cell": {"a": 7.433, "b": 7.732, "c": 10.634}, "sites": [["Fr", "4e", 0, 0.25, 0.5987], ["Mg", "4c", 0.25, 0.25, 0.25], ["In", "4a", 0, 0, 0], ["F", "4e", 0, 0.25, 0.3006], ["F", "4e", 0, 0.25, 0.9183], ["F", "16j", 0.204, 0.0661, 0.1214]], "relaxed_in": "r²SCAN", "starting_structure": "a guess, made by putting other elements into another crystal's structure, with its cell estimated from like compounds, by learned potentials and a fit to DFT's volumes"}, "ground_state": {"method": "r²SCAN", "program": "our DFT code", "energy_above_hull_meV_per_atom": 0, "magnetic_order": "none"}, "run_times": {"this_property": ["Our DFT code, r²SCAN single point with Bader charges (18 atoms, 5×5×5 k-mesh): 62 s on 4 vCPUs (Intel Xeon)."]}}